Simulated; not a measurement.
{"material": "R-3m As(0001) on Pnma Ca₂Sn(101)", "family": "metals on semiconductors and insulators", "design": {"substrate": "Ca2Sn", "film": "As", "fit": 1}, "method": "One abrupt interface between two stoichiometric slabs in vacuum, at 0 K, with the film strained to the substrate. Indices are on the axes of each space group's standard setting. Each crystal was relaxed beforehand in r²SCAN+rVV10 in VASP. The learned potential PET-MAD ranked its faces and endings, and with D3 chose the arrangement, and but for magnetic metals and some other magnets set the film's thinning and inner displacements and each slab's far face, which DFT holds as they are. r²SCAN+rVV10 in our DFT code (PAW, 480 eV, dipole correction) relaxed up to 6 Å on each side of the interface, and the same atoms of each slab alone, for up to three pairs of endings. The values are those of the pair with the highest work of separation less the cost of its two cuts, which is the potential's less what the bare slabs gain in DFT. Band edges are those of the unstrained bulk crystals in HSE06, plus any spin–orbit shift from r²SCAN in VASP, lined up by the atoms' potentials in each slab's middle, and followed to the interface along any field there.", "check_against_measurements": {"summary": "The barriers were compared with published measurements on 249 pairs, whatever face was measured and with a pair's two barriers related by its measured gap, and were 0.45 eV off for electrons and 0.53 for holes (root mean square), with the largest misses on wide gaps. Their differences between two substrates under one metal beat predicting none, though for electrons only narrowly without the gaps of over 5 eV, but those between two metals on one substrate didn't: they were 0.44 eV off against 0.38, though 70% of those measured at 0.2 eV or more had the right sign. The works were compared with those of 62 pairs, mostly from liquid drops on ceramics or glass and then raised by 28% (the median by which the solid metals' calculated surface energies exceed their liquids' measured surface tensions), and were 0.76 J/m² too high on average, most of all on nitrides, SiC and diamond, and their differences were worse than predicting none (1.04 against 0.54 J/m²). The dipole is unchecked. Where two metals' barriers were calculated to differ by 0.65 eV or more, the measured difference was typically a third of that, so a ranking of metals is the calculation's, and may not hold in real contacts. The 25 electron barriers that were calculated at 0.6 eV or less, with 1.5 eV or more for holes, were 0.5 eV too low on average. About a fifth of the library was added after this comparison: most of its magnets, ordered alloys and semimetals, every crystal of over 24 atoms, and those with Pr, Nd or a noble gas. Eleven electron barriers with those metals, seven of them Cr's, were then 0.77 eV off, or 0.43 without Cr on BN, which was 2.2 eV too low. Three more were stopped unfinished.", "properties": {"electron barrier": {"bar": "missed, with an error in a change of substrate of 0.63 eV, against a bar of 0.40 and 1.31 for predicting no change", "least_change_taken_as_resolved": "0.65 eV"}, "hole barrier": {"bar": "missed, with an error in a change of substrate of 0.80 eV, against a bar of 0.40 and 1.71 for predicting no change", "least_change_taken_as_resolved": "0.8 eV"}}, "failed": {"a barrier's change between two metals on one substrate": "an error of 0.44 eV, against a bar of 0.40 and 0.38 for predicting no change", "work of separation": "an error in a change of 1.04 J/m², against a bar of 0.45 and 0.54 for predicting no change"}}, "known_limit": "Against measurements of liquid metals on crystals with a gap, this method's works of separation did worse than predicting no change. They are those of ideal, clean faces, and can be many times the measured ones, above all on diamond, SiC and nitrides.", "warnings": ["Nothing tests how far the two crystals would react in time, or whether this interface could be grown. Other faces, endings or oxygen contents can give very different values."], "caution": "Some of these results are doubtful; see the notes after them.", "substrate": {"formula": "Ca2Sn", "space_group": "Pnma", "lattice_lengths_A": [7.907, 5.04, 9.531], "face": "(101)", "cells_in_the_ending": 1, "outer_planes_before_relaxing": "CaSn, Ca at 0.4 Å, Ca at 0.8 Å, Sn at 1.3 Å", "on_the_relaxed_bare_face": "each element's outermost atom lies at a depth of 0.0 Å for Ca and 0.1 Å for Sn", "hse06_gap_eV": 0.38, "r2scan_rvv10_gap_without_spin_orbit_coupling_eV": 0.31, "spin_orbit_coupling_included": true, "bare_ionisation_energy_eV": 3.22, "bare_electron_affinity_eV": 2.84}, "film": {"formula": "As", "space_group": "R-3m", "lattice_lengths_A": [3.765, 3.765, 10.711], "face": "(0001)", "cells_in_the_ending": 1, "outer_planes_before_relaxing": "As, As at 1.3 Å", "note": "The lattice lengths are the unstrained crystal's, and the bare levels the strained film's.", "bare_work_function_eV": 4.63}, "fit": "10 cells of As(0001) on 2 of Ca₂Sn(101), with [41-50] along [010], in 124.8 Å² and 176 atoms; the film is strained by +3.8% and −2.1% in the plane and −1.5% along its normal", "values": {"electron_barrier_eV": 0.45, "hole_barrier_eV": -0.07, "work_of_separation_J_per_m2": 0.95, "shortest_distance_across_A": 2.63, "interface_dipole_eV": 1.35}, "standard_errors": {"electron_barrier_eV": 0.2, "hole_barrier_eV": 0.2, "interface_dipole_eV": 0.2}, "definitions": {"electron_barrier_eV": "The substrate's conduction edge less the Fermi level.", "hole_barrier_eV": "The Fermi level less the substrate's valence edge.", "work_of_separation_J_per_m2": "The energy to part the interface into two relaxed slabs, with the film still strained.", "shortest_distance_across_A": "The shortest distance between an atom of the substrate and one of the film.", "interface_dipole_eV": "How far joining raises the film's levels against the substrate's, from where a common vacuum level puts them.", "standard_errors": "Rough allowances for tied endings, a field in a slab, charge in r²SCAN's bands or a semimetal's gap on the k-mesh. They aren't statistical, and leave out the method's own error."}, "search": ["the learned potential PET-MAD, with D3's dispersion, relaxed 32 placings, and has a work of separation of 1.04 J/m² for this one", "Ca₂Sn ends, before relaxing and in one cell of its face, in CaSn, Ca at 0.4 Å, Ca at 0.8 Å, Sn at 1.3 Å", "As ends, before relaxing and in one cell of its face, in As, As at 1.3 Å"], "other_endings": [], "bonding": "shortest distance across 2.63 Å (As–Sn, the film's atom first); contacts within 1.17 times their covalent radii and 0.7 Å of both atoms' shortest: As–Sn 1.6 per nm² at 2.63–2.65 Å, As–Ca 11.2 per nm² at 2.89–3.35 Å", "structure": {"cell_A": [[-10.081, 0.0, 0.0], [-5.04, -12.384, 0.0], [0.0, 0.0, 50.4]], "symbols": "Sn Ca Ca Ca Sn Ca Ca Sn Ca Ca Ca Sn Sn Ca Ca Ca Sn Ca Ca Sn Ca Ca Ca Sn Sn Ca Ca Ca Sn Ca Ca Sn Ca Ca Ca Sn Sn Ca Ca Ca Sn Ca Ca Sn Ca Ca Ca Sn Sn Ca Ca Ca Sn Ca Ca Sn Ca Ca Ca Sn Sn Ca Ca Ca Sn Ca Ca Sn Ca Ca Ca Sn Sn Ca Ca Ca Sn Ca Ca Sn Ca Ca Ca Sn Sn Ca Ca Ca Sn Ca Ca Sn Ca Ca Ca Sn As As As As As As As As As As As As As As As As As As As As As As As As As As As As As As As As As As As As As As As As As As As As As As As As As As As As As As As As As As As As As As As As As As As As As As As As As As As As As As As As", "substrate_atoms": 96, "positions_from_the_learned_potential_A": [[-8.82, -0.55, 7.06], [-6.3, -2.86, 6.97], [-8.83, -9.82, 7.51], [-6.31, -6.73, 7.54], [-8.83, -5.06, 8.1], [-6.3, -12.14, 8.58], [-8.82, -2.31, 9.63], [-6.3, -9.19, 9.73], [-8.83, -7.36, 10.35], [-6.3, -4.7, 10.78], [-8.82, -11.22, 11.05], [-6.3, -1.44, 11.32], [-8.82, -5.5, 12.9], [-6.3, -8.16, 13.02], [-8.82, -2.2, 13.3], [-6.3, -11.87, 13.69], [-8.82, -10.09, 14.23], [-6.3, -4.64, 14.56], [-8.82, -7.27, 15.61], [-6.3, -1.82, 15.94], [-8.82, -0.04, 16.47], [-6.3, -9.71, 16.87], [-8.82, -3.75, 17.15], [-6.3, -6.41, 17.27], [-8.82, -10.55, 18.98], [-6.3, -0.83, 19.11], [-8.82, -7.25, 19.38], [-6.3, -4.54, 19.78], [-8.82, -2.75, 20.31], [-6.3, -9.69, 20.64], [-8.82, -12.32, 21.69], [-6.3, -6.87, 22.02], [-8.82, -5.08, 22.56], [-6.3, -2.38, 22.96], [-8.82, -8.8, 23.23], [-6.3, -11.46, 23.35], [-8.84, -3.13, 25.01], [-6.26, -5.73, 25.26], [-8.79, -12.13, 25.59], [-6.33, -9.45, 25.87], [-8.84, -7.74, 26.54], [-6.25, -2.08, 26.48], [-8.85, -4.84, 27.68], [-6.4, -11.79, 27.95], [-8.93, -10.23, 29.06], [-6.46, -7.26, 29.16], [-8.9, -1.28, 29.11], [-6.35, -3.86, 28.91], [-3.78, -0.55, 7.06], [-1.26, -2.86, 6.97], [-13.87, -9.82, 7.51], [-11.35, -6.73, 7.54], [-3.79, -5.06, 8.1], [-11.34, -12.14, 8.58], [-3.78, -2.31, 9.63], [-11.35, -9.19, 9.73], [-3.78, -7.36, 10.35], [-11.34, -4.7, 10.78], [-13.86, -11.22, 11.05], [-1.26, -1.44, 11.32], [-3.78, -5.5, 12.9], [-11.34, -8.16, 13.02], [-3.78, -2.2, 13.3], [-11.34, -11.87, 13.69], [-13.86, -10.09, 14.23], [-11.34, -4.64, 14.56], [-3.78, -7.27, 15.61], [-1.26, -1.82, 15.94], [-3.78, -0.04, 16.47], [-11.34, -9.71, 16.87], [-3.78, -3.75, 17.15], [-11.34, -6.41, 17.27], [-13.86, -10.55, 18.98], [-1.26, -0.83, 19.11], [-3.78, -7.25, 19.38], [-11.34, -4.54, 19.78], [-3.78, -2.75, 20.31], [-11.34, -9.69, 20.64], [-13.86, -12.32, 21.69], [-11.34, -6.87, 22.02], [-3.78, -5.08, 22.56], [-1.26, -2.38, 22.96], [-3.78, -8.8, 23.23], [-11.34, -11.46, 23.35], [-3.76, -3.18, 24.98], [-11.37, -5.77, 25.16], [-13.93, -12.14, 25.51], [-11.34, -9.52, 25.85], [-3.76, -7.71, 26.29], [-1.33, -2.22, 26.65], [-3.74, -4.97, 27.8], [-11.43, -11.79, 27.98], [-13.95, -10.0, 28.69], [-11.27, -7.26, 28.74], [-3.8, -1.56, 29.53], [-11.28, -3.86, 29.24], [-3.73, -1.47, 43.43], [-10.14, -12.18, 42.15], [-11.53, -10.47, 39.89], [-3.81, -1.37, 38.63], [-10.19, -12.11, 36.37], [-11.55, -10.41, 35.09], [-3.66, -1.25, 32.71], [-10.03, -11.94, 31.57], [-6.76, -3.94, 43.43], [-8.12, -2.27, 42.15], [-9.51, -0.56, 39.89], [-6.84, -3.84, 38.63], [-8.17, -2.2, 36.37], [-9.52, -0.51, 35.08], [-7.05, -4.02, 32.7], [-8.3, -2.17, 31.76], [-10.29, -2.7, 43.43], [-1.57, -1.03, 42.15], [-8.0, -11.71, 39.89], [-10.37, -2.6, 38.63], [-1.62, -0.97, 36.37], [-8.02, -11.72, 35.07], [-10.45, -2.56, 32.99], [-1.52, -0.82, 31.55], [-6.25, -7.66, 43.43], [-7.62, -5.99, 42.15], [-9.01, -4.28, 39.89], [-6.33, -7.56, 38.63], [-7.67, -5.92, 36.37], [-9.05, -4.27, 35.09], [-6.61, -7.31, 32.73], [-8.1, -5.83, 31.31], [-9.78, -6.42, 43.43], [-11.14, -4.75, 42.15], [-2.45, -3.04, 39.89], [-9.86, -6.32, 38.63], [-11.2, -4.68, 36.37], [-2.47, -3.01, 35.1], [-10.1, -6.27, 32.7], [-11.61, -4.48, 31.8], [-3.23, -5.18, 43.43], [-4.59, -3.51, 42.15], [-5.98, -1.8, 39.89], [-3.31, -5.08, 38.63], [-4.64, -3.44, 36.37], [-6.0, -1.79, 35.1], [-4.41, -6.2, 32.15], [-5.06, -3.99, 31.2], [-9.28, -10.14, 43.43], [-10.64, -8.46, 42.15], [-12.03, -6.76, 39.89], [-9.36, -10.03, 38.63], [-10.69, -8.4, 36.37], [-12.08, -6.73, 35.09], [-9.18, -9.88, 32.79], [-10.6, -8.42, 31.4], [-12.81, -8.9, 43.43], [-4.09, -7.22, 42.15], [-5.48, -5.52, 39.89], [-12.89, -8.8, 38.63], [-4.14, -7.16, 36.37], [-5.5, -5.48, 35.12], [-12.93, -8.91, 32.21], [-3.7, -7.55, 30.25], [-7.26, -0.23, 43.43], [-13.66, -10.94, 42.15], [-4.97, -9.23, 39.89], [-7.34, -0.13, 38.63], [-13.72, -10.87, 36.37], [-5.0, -9.18, 35.1], [-7.24, -0.17, 32.85], [-13.71, -11.16, 31.41], [-5.75, -11.37, 43.43], [-7.11, -9.7, 42.15], [-8.5, -7.99, 39.89], [-5.83, -11.27, 38.63], [-7.17, -9.63, 36.37], [-8.54, -7.96, 35.11], [-5.74, -11.15, 32.75], [-7.07, -9.44, 31.43]], "relaxed_positions_A": [[-8.82, -0.55, 7.06], [-6.3, -2.86, 6.97], [-8.83, -9.82, 7.51], [-6.31, -6.73, 7.54], [-8.83, -5.06, 8.1], [-6.3, -12.14, 8.58], [-8.82, -2.31, 9.63], [-6.3, -9.19, 9.73], [-8.83, -7.36, 10.35], [-6.3, -4.7, 10.78], [-8.82, -11.22, 11.05], [-6.3, -1.44, 11.32], [-8.82, -5.5, 12.9], [-6.3, -8.16, 13.02], [-8.82, -2.2, 13.3], [-6.3, -11.87, 13.69], [-8.82, -10.09, 14.23], [-6.3, -4.64, 14.56], [-8.82, -7.27, 15.61], [-6.3, -1.82, 15.94], [-8.82, -0.04, 16.47], [-6.3, -9.71, 16.87], [-8.82, -3.75, 17.15], [-6.3, -6.41, 17.27], [-8.82, -10.55, 18.98], [-6.3, -0.83, 19.11], [-8.82, -7.25, 19.38], [-6.3, -4.54, 19.78], [-8.82, -2.75, 20.31], [-6.3, -9.69, 20.64], [-8.82, -12.32, 21.69], [-6.3, -6.87, 22.02], [-8.82, -5.08, 22.56], [-6.3, -2.38, 22.96], [-8.82, -8.8, 23.23], [-6.3, -11.46, 23.35], [-8.81, -3.13, 25.03], [-6.27, -5.77, 25.25], [-8.76, -12.16, 25.53], [-6.33, -9.47, 25.88], [-8.83, -7.76, 26.58], [-6.22, -2.08, 26.51], [-8.85, -4.84, 27.7], [-6.41, -11.84, 27.97], [-8.92, -10.25, 29.06], [-6.48, -7.23, 29.16], [-8.85, -1.34, 29.06], [-6.3, -3.9, 28.94], [-3.78, -0.55, 7.06], [-1.26, -2.86, 6.97], [-13.87, -9.82, 7.51], [-11.35, -6.73, 7.54], [-3.79, -5.06, 8.1], [-11.34, -12.14, 8.58], [-3.78, -2.31, 9.63], [-11.35, -9.19, 9.73], [-3.78, -7.36, 10.35], [-11.34, -4.7, 10.78], [-13.86, -11.22, 11.05], [-1.26, -1.44, 11.32], [-3.78, -5.5, 12.9], [-11.34, -8.16, 13.02], [-3.78, -2.2, 13.3], [-11.34, -11.87, 13.69], [-13.86, -10.09, 14.23], [-11.34, -4.64, 14.56], [-3.78, -7.27, 15.61], [-1.26, -1.82, 15.94], [-3.78, -0.04, 16.47], [-11.34, -9.71, 16.87], [-3.78, -3.75, 17.15], [-11.34, -6.41, 17.27], [-13.86, -10.55, 18.98], [-1.26, -0.83, 19.11], [-3.78, -7.25, 19.38], [-11.34, -4.54, 19.78], [-3.78, -2.75, 20.31], [-11.34, -9.69, 20.64], [-13.86, -12.32, 21.69], [-11.34, -6.87, 22.02], [-3.78, -5.08, 22.56], [-1.26, -2.38, 22.96], [-3.78, -8.8, 23.23], [-11.34, -11.46, 23.35], [-3.75, -3.19, 24.99], [-11.36, -5.82, 25.14], [-13.92, -12.17, 25.47], [-11.33, -9.54, 25.85], [-3.76, -7.74, 26.31], [-1.31, -2.26, 26.65], [-3.71, -4.97, 27.76], [-11.44, -11.78, 28.01], [-13.99, -10.03, 28.7], [-11.27, -7.31, 28.72], [-3.81, -1.59, 29.51], [-11.27, -3.83, 29.29], [-3.77, -1.5, 43.43], [-10.17, -12.21, 42.15], [-11.56, -10.5, 39.88], [-3.84, -1.4, 38.62], [-10.22, -12.14, 36.37], [-11.6, -10.45, 35.1], [-3.74, -1.28, 32.84], [-10.09, -12.01, 31.6], [-6.79, -3.98, 43.43], [-8.15, -2.3, 42.15], [-9.54, -0.6, 39.88], [-6.87, -3.88, 38.62], [-8.21, -2.24, 36.37], [-9.55, -0.55, 35.09], [-7.01, -3.95, 32.82], [-8.31, -2.18, 31.77], [-10.32, -2.74, 43.43], [-1.6, -1.07, 42.15], [-8.03, -11.74, 39.88], [-10.4, -2.64, 38.62], [-1.65, -1.0, 36.37], [-8.08, -11.76, 35.05], [-10.47, -2.58, 33.01], [-1.64, -0.86, 31.65], [-6.29, -7.69, 43.43], [-7.65, -6.02, 42.15], [-9.04, -4.31, 39.88], [-6.36, -7.59, 38.62], [-7.7, -5.95, 36.37], [-9.08, -4.29, 35.09], [-6.53, -7.37, 32.84], [-8.02, -5.85, 31.54], [-9.82, -6.45, 43.43], [-11.18, -4.78, 42.15], [-2.48, -3.07, 39.88], [-9.89, -6.35, 38.62], [-11.23, -4.71, 36.37], [-2.5, -3.02, 35.11], [-10.09, -6.26, 32.81], [-11.6, -4.51, 31.83], [-3.26, -5.21, 43.43], [-4.62, -3.54, 42.15], [-6.01, -1.84, 39.88], [-3.34, -5.11, 38.62], [-4.68, -3.48, 36.37], [-6.04, -1.81, 35.12], [-4.35, -6.16, 32.18], [-5.05, -3.95, 31.25], [-9.31, -10.17, 43.43], [-10.67, -8.5, 42.15], [-12.06, -6.79, 39.88], [-9.39, -10.07, 38.62], [-10.73, -8.43, 36.37], [-12.11, -6.75, 35.11], [-9.21, -9.93, 32.75], [-10.58, -8.37, 31.43], [-12.84, -8.93, 43.43], [-4.12, -7.26, 42.15], [-5.51, -5.55, 39.88], [-12.92, -8.83, 38.62], [-4.17, -7.19, 36.37], [-5.54, -5.52, 35.13], [-12.94, -8.89, 32.12], [-3.73, -7.49, 30.22], [-7.3, -0.26, 43.43], [-13.7, -10.97, 42.15], [-5.01, -9.27, 39.88], [-7.37, -0.16, 38.62], [-13.75, -10.91, 36.37], [-5.05, -9.23, 35.1], [-7.3, -0.19, 32.87], [-13.77, -11.19, 31.41], [-5.78, -11.41, 43.43], [-7.14, -9.73, 42.15], [-8.53, -8.03, 39.88], [-5.86, -11.31, 38.62], [-7.2, -9.67, 36.37], [-8.56, -7.99, 35.1], [-5.77, -11.18, 32.8], [-7.06, -9.44, 31.48]], "largest_force_eV_per_A": 0.034}, "notes_on_the_results": {"warnings": ["The Fermi level has reached r²SCAN's own valence band, whose carriers hold it back, so the barriers are less sure. The edges are read just behind the relaxed atoms.", "A negative barrier's size isn't reliable, since the edges were corrected after the charge had settled, and the k-mesh misses the band's extremum. It means that there is little or no barrier, and that the other is about the gap.", "As has few states at its Fermi level, which its faces, strain or doping can therefore move, and it's calculated without spin–orbit coupling.", "The joined cell has rearranged, moving an atom of As in As by 1.6 Å, and another search could end elsewhere."]}, "run_times": ["structure search with the learned potential PET-MAD and D3 (176 atoms): 223 s on 16 vCPUs (AMD EPYC).", "r²SCAN+rVV10 potentials and edges of a bulk crystal in our DFT code (12 atoms): 7 s on 16 vCPUs (AMD EPYC).", "HSE06 band edges of a bulk crystal in our DFT code (12 atoms): 13 s on 16 vCPUs (AMD EPYC).", "r²SCAN+rVV10 relaxation of a slab in our DFT code, 3 runs (80 to 176 atoms): 127 to 924 s each on 16 vCPUs (Intel Xeon).", "r²SCAN+rVV10 single point of a slab in our DFT code, 2 runs (96 to 176 atoms): 295 to 791 s each on 60 vCPUs (AMD EPYC).", "r²SCAN+rVV10 single point of a slab in our DFT code (80 atoms): 174 s on 16 vCPUs (Intel Xeon)."]}